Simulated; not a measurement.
{"formula": "Cs2MgMnH6", "space_group": "P-3m1", "property": "magnetic ground state among collinear orders", "method": {"name": "r²SCAN", "program": "dft", "known_error": "On insulators without a U in our tests, it told rightly whether a magnet has a net moment or is an antiferromagnet in 124 of 135, missed measured ordered moments by 0.4 μB on average, and gave an order to 9 of 22 that really have none. Its competing phases and elements may have used any of our builds. Put on one zero, their energies agreed within 0.13 meV per atom in nine of ten, but about one magnetic run in fifty ended in another state."}, "notes": ["The moments are spins alone, and a site's is that within a sphere whose radius is about 0.4 of its atom's shortest bond."], "caution": "Some of these results are doubtful; see the notes after them.", "values": {"magnetic_order": "antiferromagnetic", "kind_of_order_is_decided_in_this_method": true, "net_moment_μB_per_formula_unit": 0.0, "site_moments_μB": {"Mn": [0.82, -0.82]}, "list_of_orders_from_another_structure_or_filling": [{"order": "the ground state's order (spins opposed in all of the Mn–Mn pairs at 4.89 Å and 2/3 at 6.35 Å)", "energy_meV_per_magnetic_atom": -247}, {"order": "spins opposed in none of the Mn–Mn pairs at 4.89 Å and 2/3 at 6.35 Å", "energy_meV_per_magnetic_atom": -244}, {"order": "parallel spins", "energy_meV_per_magnetic_atom": 0}, {"order": "spins opposed in all of the Mn–Mn pairs at 4.89 Å and none at 6.35 Å", "energy_meV_per_magnetic_atom": 1.7}]}, "structure": {"cell": {"a": 6.338, "c": 4.907}, "sites": [["Cs", "2d", "1/3", "2/3", 0.2663], ["Mg", "1a", 0, 0, 0], ["Mn", "1b", 0, 0, 0.5], ["H", "6i", 0.1251, 0.8749, 0.7061]], "relaxed_in": "r²SCAN", "starting_structure": "a guess, made by putting other elements into another crystal's structure, and relaxing or resizing it with learned potentials"}, "ground_state": {"method": "r²SCAN", "program": "dft", "energy_above_hull_meV_per_atom": 7}, "notes_on_the_results": {"notes": ["By their coarse meshes of k-points, the list's energies can be several meV off.", "Spins are opposed in all of the Mn–Mn pairs at 4.91 Å and in 2/3 at 6.34 Å. The spins form alternating (011) layers, 3.7 Å apart.", "This is the lowest state found from nine collinear starts. The list's distances and energies, per Mn, are from rougher runs with fewer k-points, on the structure to which parallel spins first relaxed. With the two compared states relaxed and with the full k-points, this state lies 5.0 meV per Mn below parallel spins. The list leaves out the state without moments, which lies at +488. In the list, the states at 0 and +1.7 are metals.", "Parallel spins gain 254 meV per Mn by a distortion that changes the crystal's symmetry, to which an opposed order led, and the comparison allows for that.", "In its magnetic order, a distortion strains the crystal by up to 0.9% and shifts atoms by up to 0.03 Å, which is averaged out in the structure that is given.", "The list is from before parallel spins gained 254 meV per Mn, so its differences hold much of that gain, and aren't couplings of the spins.", "Without a U, the gap in r²SCAN of a compound with moments on an open d shell can be several times too narrow."]}}